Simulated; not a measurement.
{"material": "amorphous Si₈₁La₁₉ oxide", "family": "silicate, aluminate and oxynitride glasses", "design": {"Al": 0, "Mg": 0, "Sr": 0, "La": 19, "Y": 0, "Sc": 0, "Ta": 0, "Ti": 0, "nitrogen": 0}, "nominal_atomic_percent": {"Si": 27.88, "La": 6.54, "O": 65.58}, "method": "One small cell of this glass, which a learned potential quenched from the melt. r²SCAN in the DFT code relaxed the atoms without spin, in a cell whose volume the potential had set, and HSE06 was run on the result. A gap lies between a cell's highest filled and lowest empty levels at Γ, so tail and defect states count. The formation energy is from the elements' crystals and O₂ and N₂ molecules, with no correction. The quench is many orders of magnitude faster than any real melt's, and the glass has no hydrogen or pores, so a deposited film may be denser or lighter. This composition may crystallise or unmix when it is really melted.", "check_against_measurements": "None of these values has been checked against measurements.", "atoms_in_the_cell": {"La": 6, "O": 53, "Si": 22}, "shows_crystalline_order": false, "formation_energy_ev_per_atom": -3.1, "r2scan_gap_ev": 4.789, "hse06_gap_ev": 6.013, "relaxation": {"converged": true, "steps": 8, "energy_change_ev": -0.154, "largest_force_left_ev_per_angstrom": 0.026}, "structure_from_the_learned_potential": {"cubic_cell_side_angstrom": 10.74, "positions_angstrom": {"La": [[0.362, 4.425, 5.471], [9.801, 0.437, 5.491], [5.941, 9.043, 4.972], [0.726, 9.435, 9.124], [2.352, 9.412, 5.5], [10.667, 7.728, 2.628]], "O": [[1.117, 5.592, 8.071], [1.712, 6.445, 2.214], [5.334, 6.225, 5.723], [8.852, 1.229, 7.391], [7.616, 4.422, 0.211], [1.356, 0.093, 7.097], [4.077, 0.069, 4.64], [3.86, 7.902, 4.563], [6.018, 0.258, 2.471], [6.999, 9.684, 0.388], [9.005, 10.635, 9.691], [3.682, 2.15, 3.025], [4.582, 3.929, 7.69], [3.641, 2.544, 5.628], [5.922, 1.978, 4.394], [7.657, 10.715, 4.484], [7.753, 5.135, 5.784], [2.957, 4.109, 1.466], [7.973, 8.318, 9.061], [2.607, 2.294, 8.071], [3.635, 1.656, 0.447], [4.79, 9.484, 6.952], [9.899, 2.686, 4.162], [6.356, 5.732, 8.073], [1.997, 8.062, 7.526], [5.128, 4.848, 10.165], [5.03, 1.364, 7.493], [9.432, 6.478, 7.92], [3.853, 10.551, 9.22], [9.727, 3.406, 1.42], [1.863, 10.321, 0.114], [6.156, 6.03, 1.526], [6.056, 8.444, 2.417], [8.786, 2.515, 9.8], [5.473, 3.358, 1.462], [7.211, 6.8, 3.851], [3.77, 5.416, 3.636], [0.224, 7.336, 9.937], [9.778, 6.189, 4.352], [7.99, 1.882, 2.614], [0.252, 1.4, 8.983], [8.54, 7.454, 1.735], [2.687, 5.989, 6.019], [0.389, 9.433, 4.244], [1.439, 4.272, 3.643], [9.675, 9.075, 7.146], [10.065, 4.795, 9.905], [7.446, 7.598, 6.583], [6.499, 10.473, 8.738], [8.139, 4.427, 3.242], [4.351, 9.842, 0.904], [3.719, 6.252, 8.467], [0.464, 2.425, 6.512]], "Si": [[5.834, 9.762, 1.478], [8.701, 7.919, 7.648], [2.428, 5.079, 2.686], [9.329, 1.326, 8.895], [3.976, 2.533, 7.222], [7.602, 9.77, 9.651], [3.912, 6.34, 4.928], [1.21, 1.612, 7.658], [10.568, 6.07, 9.051], [8.269, 5.63, 4.301], [9.071, 3.805, 10.716], [3.373, 0.088, 0.031], [6.946, 1.074, 3.512], [6.709, 6.109, 6.564], [2.399, 6.517, 7.582], [7.065, 7.14, 2.232], [9.038, 3.1, 2.876], [3.927, 2.81, 1.571], [6.106, 4.642, 0.688], [4.305, 1.654, 4.416], [5.017, 10.587, 8.088], [4.926, 5.176, 8.628]]}}, "structure_relaxed_by_dft": {"cubic_cell_side_angstrom": 10.74, "positions_angstrom": {"La": [[0.372, 4.434, 5.477], [9.768, 0.469, 5.49], [5.899, 9.042, 5.032], [0.834, 9.474, 9.086], [2.279, 9.414, 5.398], [10.658, 7.727, 2.552]], "O": [[1.119, 5.628, 8.109], [1.699, 6.387, 2.376], [5.332, 6.224, 5.777], [8.813, 1.239, 7.409], [7.596, 4.433, 0.194], [1.378, 0.111, 7.023], [4.114, 0.068, 4.667], [3.843, 7.869, 4.592], [5.99, 0.269, 2.452], [7.13, 9.677, 0.462], [9.025, 10.669, 9.7], [3.677, 2.093, 3.01], [4.591, 3.922, 7.671], [3.673, 2.55, 5.601], [5.942, 1.998, 4.348], [7.632, 10.713, 4.47], [7.76, 5.133, 5.768], [2.961, 4.098, 1.5], [7.967, 8.379, 9.045], [2.584, 2.339, 8.01], [3.647, 1.642, 0.443], [4.886, 9.46, 7.022], [9.841, 2.732, 4.164], [6.382, 5.7, 8.084], [2.016, 8.066, 7.482], [5.097, 4.83, 10.155], [5.006, 1.342, 7.479], [9.452, 6.533, 7.936], [3.751, 10.57, 9.183], [9.71, 3.464, 1.439], [1.894, 10.275, 0.2], [6.09, 6.02, 1.524], [6.049, 8.447, 2.409], [8.85, 2.554, 9.795], [5.463, 3.35, 1.452], [7.168, 6.787, 3.85], [3.817, 5.368, 3.68], [0.237, 7.411, 9.95], [9.756, 6.126, 4.285], [8.005, 1.853, 2.571], [0.277, 1.369, 8.943], [8.502, 7.381, 1.714], [2.674, 5.941, 6.032], [0.37, 9.397, 4.174], [1.538, 4.142, 3.736], [9.659, 9.117, 7.111], [10.051, 4.877, 9.944], [7.456, 7.588, 6.596], [6.439, 10.546, 8.895], [8.035, 4.404, 3.216], [4.437, 9.83, 0.801], [3.738, 6.258, 8.448], [0.403, 2.407, 6.488]], "Si": [[5.881, 9.76, 1.462], [8.71, 7.966, 7.648], [2.454, 5.019, 2.764], [9.351, 1.339, 8.888], [3.976, 2.53, 7.194], [7.626, 9.817, 9.683], [3.915, 6.307, 4.966], [1.204, 1.618, 7.606], [10.578, 6.136, 9.078], [8.235, 5.611, 4.264], [9.076, 3.846, 10.726], [3.381, 0.077, 0.033], [6.947, 1.067, 3.48], [6.735, 6.094, 6.575], [2.401, 6.521, 7.579], [7.028, 7.125, 2.23], [8.989, 3.113, 2.867], [3.924, 2.787, 1.573], [6.083, 4.639, 0.683], [4.339, 1.648, 4.405], [5.007, 10.598, 8.136], [4.932, 5.173, 8.615]]}}, "run_times": ["a learned potential's quench at 7 K/ps in LAMMPS, 4 melts to a run, 4 runs (398 to 401 atoms): 3,164 to 3,946 s each on 4 vCPUs (AMD EPYC, Intel Xeon).", "a learned potential's quench of 6 small cells in LAMMPS (81 atoms): 206 s on 4 vCPUs (AMD EPYC).", "r²SCAN relaxation, 6 runs (79 to 81 atoms): 27 to 114 s each on 16 vCPUs (AMD EPYC, Intel Xeon).", "r²SCAN single point, 6 runs (79 to 81 atoms): 8 to 16 s each on 16 vCPUs (AMD EPYC, Intel Xeon).", "HSE06 single point, 6 runs (79 to 81 atoms): 15 to 41 s each on 16 vCPUs (AMD EPYC, Intel Xeon)."]}